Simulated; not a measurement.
{"formula": "TlSeO4", "space_group": "R-3", "property": "effective masses", "method": {"name": "r²SCAN without spin–orbit coupling or phonons, as the bare bands' conductivity masses, averaged over each edge's carriers at 300 K", "program": "The DFT code and BoltzTraP2 26.3.1", "known_error": "We have no test on bands as narrow as its holes', whose masses depend strongly on the functional, and whose real carriers often hop as small polarons, while in our tests the electrons' masses of 12 semiconductors were 8% off HSE06's."}, "notes": ["A carrier's mass is the harmonic mean over directions.", "The distance to the next band is the least at one k-point, among the states within 0.1 eV of the edge.", "Coordinates of k are in the reciprocal axes of the conventional cell.", "The remaining notes are on the crystal's structure and ground state.", "The gap in r²SCAN is typically 20 to 30% too narrow, by our tests."], "caution": "Some of these results are doubtful; see the notes after them.", "values": {"electron_mass_mₑ": 0.77, "electron_masses_by_direction_mₑ": {"in the ab plane": 0.7, "along c": 0.95}, "electron_density_of_states_mass_mₑ": 0.73, "effective_density_of_conduction_states_at_300_K_per_cm3": 1.6e+19, "conduction_bottom_at": "zone-boundary point k = (0, 0, 1.5)", "distance_to_the_next_conduction_band_eV": 2.42, "hole_mass_mₑ": 7.1, "hole_masses_by_direction_mₑ": {"in the ab plane": 5.6, "along c": 16}, "hole_density_of_states_mass_mₑ": 19, "effective_density_of_valence_states_at_300_K_per_cm3": 2.1e+21, "valence_top_at": "near k = (0.22, 0.33, 0.19)", "distance_to_the_next_valence_band_eV": 0.38}, "structure": {"cell": {"a": 5.137, "c": 25.231}, "sites": [["Tl", "3a", 0, 0, 0], ["Tl", "3b", 0, 0, 0.5], ["Se", "6c", 0, 0, 0.2421], ["O", "6c", 0, 0, 0.3063], ["O", "18f", 0.0028, 0.3065, 0.7798]], "relaxed_in": "r²SCAN", "starting_structure": "a guess, made by putting other elements into another crystal's structure, and relaxing or resizing it with learned potentials"}, "ground_state": {"method": "r²SCAN", "program": "dft", "energy_above_hull_meV_per_atom": 0, "magnetic_order": "none"}, "notes_on_the_results": {"notes": ["The valence band comes within 0.02 eV of its top at a point near k = (0.31, 0.21, 0.36) too.", "HSE06 puts the valence top near k = (0.29, 0.29, 0), so the holes' masses may differ from these."]}, "run_times": {"this_property": ["r²SCAN single point with band energies, 2 runs (12 atoms, 49 k-points): 6 s (bands at 1 k-point) and 11 s (bands at 46 k-points) on 4 vCPUs (AMD EPYC).", "r²SCAN single point with band energies, 4 runs (12 atoms, 49 k-points): from 8 s (bands at 269 k-points) to 16 s (bands at 295 k-points) on 16 vCPUs (AMD EPYC), summing to 49 s.", "BoltzTraP2, band interpolation and Boltzmann transport (12 atoms, 3 bands, 570 irreducible k-points): 5 s on 4 vCPUs (Intel Xeon).", "Together these used 15 vCPU-minutes."]}}